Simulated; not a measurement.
{"material": "amorphous Mg₅₅Al₃₃Ti₇Si₅ oxide", "family": "silicate, aluminate and oxynitride glasses", "design": {"Al": 33, "Mg": 55, "Sr": 0, "La": 0, "Y": 0, "Sc": 0, "Ta": 0, "Ti": 7, "nitrogen": 0}, "nominal_atomic_percent": {"Mg": 24.07, "Al": 14.44, "Ti": 3.06, "Si": 2.19, "O": 56.24}, "method": "One small cell of this glass, which a learned potential quenched from the melt. r²SCAN in the DFT code relaxed the atoms without spin, in a cell whose volume the potential had set, and HSE06 was run on the result. A gap lies between a cell's highest filled and lowest empty levels at Γ, so tail and defect states count. The formation energy is from the elements' crystals and O₂ and N₂ molecules, with no correction. The quench is many orders of magnitude faster than any real melt's, and the glass has no hydrogen or pores, so a deposited film may be denser or lighter. This composition may crystallise or unmix when it is really melted.", "check_against_measurements": "None of these values has been checked against measurements.", "atoms_in_the_cell": {"Al": 10, "Mg": 19, "O": 44, "Si": 2, "Ti": 3}, "shows_crystalline_order": false, "formation_energy_ev_per_atom": -2.972, "r2scan_gap_ev": 3.632, "hse06_gap_ev": 4.94, "relaxation": {"converged": true, "steps": 8, "energy_change_ev": -0.087, "largest_force_left_ev_per_angstrom": 0.024}, "structure_from_the_learned_potential": {"cubic_cell_side_angstrom": 9.705, "positions_angstrom": {"Al": [[6.258, 0.965, 8.201], [1.896, 8.376, 5.668], [0.811, 6.222, 8.303], [2.281, 0.361, 8.187], [6.47, 7.712, 7.039], [9.038, 0.941, 9.158], [3.444, 5.626, 0.442], [4.162, 0.873, 5.83], [8.349, 7.747, 9.634], [6.619, 8.776, 4.311]], "Mg": [[1.719, 8.204, 0.91], [5.871, 5.457, 4.705], [3.926, 2.195, 0.314], [8.508, 3.885, 6.911], [4.093, 0.772, 3.076], [3.25, 3.523, 3.242], [6.819, 2.1, 4.198], [8.932, 4.155, 0.748], [6.571, 5.5, 9.084], [3.901, 5.991, 7.472], [1.385, 3.409, 8.492], [4.736, 8.583, 9.663], [9.493, 1.207, 6.348], [2.394, 3.322, 5.815], [4.197, 7.243, 3.002], [9.442, 9.437, 3.458], [1.467, 6.223, 3.328], [9.134, 7.279, 5.61], [6.52, 0.435, 1.602]], "O": [[0.896, 0.02, 1.861], [5.541, 1.162, 0.056], [2.65, 7.604, 4.288], [4.113, 4.06, 0.913], [2.346, 5.4, 8.749], [5.211, 1.814, 6.986], [2.901, 8.963, 9.344], [4.561, 5.104, 3.199], [2.673, 1.982, 1.932], [1.149, 7.067, 6.742], [6.444, 7.141, 3.633], [8.843, 5.259, 5.306], [5.22, 0.075, 4.702], [4.771, 6.467, 9.309], [1.711, 4.351, 4.238], [9.497, 4.748, 8.599], [0.337, 7.367, 9.539], [0.211, 2.243, 0.473], [0.464, 9.334, 5.267], [7.908, 1.557, 7.945], [5.837, 3.524, 5.187], [8.464, 2.576, 5.142], [5.734, 9.022, 7.919], [7.502, 8.38, 5.781], [9.367, 7.386, 3.514], [8.064, 9.453, 0.335], [2.944, 9.535, 6.578], [7.672, 6.677, 1.149], [7.158, 4.583, 3.271], [0.733, 2.996, 6.689], [5.357, 6.573, 6.316], [0.538, 0.338, 8.076], [9.543, 4.941, 2.495], [7.592, 7.013, 8.212], [3.886, 4.136, 6.828], [6.514, 4.124, 7.628], [6.973, 4.065, 0.688], [3.361, 1.979, 4.705], [5.527, 2.253, 2.609], [7.517, 0.254, 3.346], [2.732, 2.005, 8.547], [2.661, 6.605, 1.686], [0.251, 2.235, 3.076], [4.842, 8.944, 2.0]], "Si": [[5.366, 3.474, 6.706], [1.066, 1.638, 1.827]], "Ti": [[5.769, 4.013, 2.05], [8.047, 6.229, 2.857], [9.535, 3.86, 4.2]]}}, "structure_relaxed_by_dft": {"cubic_cell_side_angstrom": 9.705, "positions_angstrom": {"Al": [[6.27, 0.983, 8.216], [1.911, 8.363, 5.684], [0.799, 6.205, 8.31], [2.282, 0.37, 8.201], [6.47, 7.727, 7.044], [9.045, 0.948, 9.15], [3.44, 5.624, 0.454], [4.168, 0.866, 5.833], [8.347, 7.76, 9.616], [6.622, 8.776, 4.324]], "Mg": [[1.713, 8.201, 0.901], [5.854, 5.467, 4.704], [3.931, 2.206, 0.31], [8.489, 3.835, 6.924], [4.081, 0.772, 3.086], [3.248, 3.544, 3.156], [6.82, 2.101, 4.217], [8.925, 4.124, 0.752], [6.552, 5.493, 9.063], [3.9, 5.991, 7.466], [1.418, 3.43, 8.426], [4.731, 8.583, 9.669], [9.536, 1.201, 6.322], [2.425, 3.335, 5.759], [4.196, 7.239, 3.002], [9.446, 9.475, 3.467], [1.455, 6.22, 3.326], [9.152, 7.303, 5.599], [6.514, 0.432, 1.61]], "O": [[0.894, 9.703, 1.86], [5.546, 1.177, 0.068], [2.654, 7.583, 4.305], [4.089, 4.059, 0.958], [2.338, 5.386, 8.755], [5.209, 1.813, 6.989], [2.899, 8.952, 9.338], [4.571, 5.136, 3.181], [2.66, 1.963, 1.921], [1.156, 7.055, 6.757], [6.447, 7.147, 3.647], [8.898, 5.25, 5.305], [5.213, 0.061, 4.708], [4.762, 6.461, 9.306], [1.732, 4.352, 4.198], [9.493, 4.715, 8.591], [0.328, 7.354, 9.541], [0.206, 2.229, 0.493], [0.466, 9.296, 5.272], [7.923, 1.601, 7.95], [5.817, 3.525, 5.174], [8.455, 2.58, 5.163], [5.753, 9.031, 7.942], [7.51, 8.389, 5.793], [9.359, 7.381, 3.509], [8.056, 9.464, 0.312], [2.941, 9.546, 6.588], [7.641, 6.713, 1.143], [7.139, 4.612, 3.266], [0.756, 3.007, 6.624], [5.359, 6.584, 6.328], [0.54, 0.351, 8.067], [9.518, 4.927, 2.508], [7.592, 7.005, 8.208], [3.885, 4.131, 6.835], [6.513, 4.12, 7.618], [6.956, 4.087, 0.696], [3.371, 1.962, 4.689], [5.538, 2.252, 2.619], [7.511, 0.259, 3.354], [2.722, 2.013, 8.56], [2.648, 6.608, 1.69], [0.255, 2.176, 3.122], [4.841, 8.944, 1.999]], "Si": [[5.365, 3.47, 6.695], [1.054, 1.613, 1.852]], "Ti": [[5.787, 4.01, 2.081], [8.029, 6.264, 2.835], [9.545, 3.866, 4.246]]}}, "run_times": ["a learned potential's quench at 7 K/ps in LAMMPS, 4 melts to a run, 4 runs (400 to 402 atoms): 3,496 to 4,236 s each on 4 vCPUs (AMD EPYC).", "a learned potential's quench of 6 small cells in LAMMPS (80 atoms): 258 s on 4 vCPUs (AMD EPYC).", "r²SCAN relaxation, 6 runs (78 to 82 atoms): 31 to 88 s each on 16 vCPUs (AMD EPYC, Intel Xeon).", "r²SCAN single point, 6 runs (78 to 82 atoms): 6 to 10 s each on 16 vCPUs (AMD EPYC).", "HSE06 single point, 6 runs (78 to 82 atoms): 16 to 28 s each on 16 vCPUs (AMD EPYC)."]}